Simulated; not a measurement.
{"formula": "ScHfNiSi2", "space_group": "C2/m", "property": "orbital make-up of the electronic states", "method": {"name": "r²SCAN, with Löwdin's projections of the states", "program": "our DFT code", "known_error": "In our tests on 61 crystals, our DFT code and VASP agreed within 0.05 eV on a centre and 1 point on a share nine times in ten, but another choice of orbitals often changes a share by 10 to 60% of itself, and typically moves a centre by 0.1 eV, or by 0.3 for an early metal's d and 0.7 for a metal's p."}, "notes": ["Our DFT code projects the states on free atoms' orbitals, made orthogonal by Löwdin's method, and our own script averages over energy, so counts and shares are approximate.", "A shell's centre is the mean energy of the middle 80% of its filled states, over all its element's atoms, and its marks are the means around their 10% and 90% points. Its count includes its share of the bonds, so a formally empty shell has one too.", "Energies are from the Fermi level, and states are counted down to −12 eV, or −17 for Sc 3d, Hf 5d and Si 3p. A shell may have gaps between its marks, so its centre is a mean and needn't be a level. Weight in a distant band can pull a mark far out, and the centre too.", "Densities of states are of both spins, and are converged to about 5%, except beside narrow peaks and in dips. Those at the Fermi level are averaged over about 0.1 eV, so beside a steep edge they take in its tail.", "The rest of the states lies in shells that aren't named, such as most elements' outer s, or in no orbital, as between the atoms. Most metals' empty p shells aren't projected on, so their neighbours' counts and shares take in part of that weight.", "The d shell of Sc is wide enough to take in part of the neighbours' states, so its weight in the filled states and at the Fermi level can be too high.", "These states are calculated without spin–orbit coupling, which would split Hf 5d."], "values": {"filled_shells": {"Sc 3d": {"electrons_per_atom": 2.0, "centre_eV": -2.26, "lower_mark_eV": -6.6, "upper_mark_eV": -0.3}, "Hf 5d": {"electrons_per_atom": 3.2, "centre_eV": -2.14, "lower_mark_eV": -6.5, "upper_mark_eV": -0.3}, "Ni 3d": {"electrons_per_atom": 8.9, "centre_eV": -2.4, "lower_mark_eV": -3.8, "upper_mark_eV": -1.0}, "Si 3p": {"electrons_per_atom": 3.1, "centre_eV": -3.44, "lower_mark_eV": -6.5, "upper_mark_eV": -1.1}}, "states_at_the_fermi_level_per_eV_per_atom": 0.4, "mean_states_per_eV_per_atom_in_ranges_from_the_fermi_level": {"−1.5 to 0 eV": 0.64, "−0.3 to 0 eV": 0.52, "0 to 0.3 eV": 0.34, "0 to 1.5 eV": 0.4}, "shares_at_the_fermi_level_percent": {"Hf 5d": 29, "Ni 3d": 23, "Sc 3d": 23, "Si 3p": 18, "the rest": 7}, "states_at_the_fermi_level_per_eV_per_atom_of_its_element": {"Sc 3d": 0.45, "Hf 5d": 0.57, "Ni 3d": 0.46, "Si 3p": 0.18}}, "structure": {"cell": {"a": 9.643, "b": 3.922, "c": 9.372, "beta": 117.87}, "sites": [["Sc", "4i", -0.001, 0, 0.325], ["Hf", "4i", 0.1854, 0, 0.0995], ["Ni", "4i", 0.2786, 0, 0.645], ["Si", "4i", 0.3533, 0, 0.4338], ["Si", "4i", 0.4819, 0, 0.1204]], "relaxed_in": "r²SCAN", "starting_structure": "a guess, made by putting other elements into another crystal's structure, and relaxing or resizing it with learned potentials"}, "ground_state": {"method": "r²SCAN", "program": "our DFT code", "energy_above_hull_meV_per_atom": 0, "magnetic_order": "none"}, "notes_on_the_results": {"notes": ["Within 1.5 eV of the Fermi level the density of states, per eV and atom and averaged over about 0.1 eV, is highest (0.86) at −0.40 eV. Within 1.5 eV of the Fermi level it is lowest (0.25) at +1.45 eV."]}, "run_times": {"this_property": ["Our DFT code, r²SCAN single point with density of states (10 atoms, 10×10×10 k-mesh, 19×19×19 k-mesh for the density of states): 1.7 min on 16 vCPUs (AMD EPYC)."]}}